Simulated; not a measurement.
{"formula": "K2RaNb2O7", "space_group": "I4/mmm", "property": "band gap", "method": {"name": "HSE06, without phonons or spin–orbit coupling, but for the values that name the coupling", "program": "dft", "known_error": "In our tests on 25 oxides of early transition metals to which it gave 2 to 4 eV, HSE06 missed the measured gap, mostly an edge of absorption, by 0.4 eV on average, and was usually too wide."}, "notes": ["The change that spin–orbit coupling makes to the gap is from HSE06 made self-consistent with it.", "Coordinates of k are in the reciprocal axes of the conventional cell.", "The remaining notes are on the crystal's structure and ground state.", "Nearly all the compounds of Ra from which the hull is built are copies of like elements' compounds, so a missing competing phase is likelier than usual."], "structure": {"cell": {"a": 4.046, "c": 22.003}, "sites": [["K", "4e", 0, 0, 0.192], ["Ra", "2a", 0, 0, 0], ["Nb", "4e", 0, 0, 0.399], ["O", "2b", 0, 0, 0.5], ["O", "4e", 0, 0, 0.316], ["O", "8g", 0, 0.5, 0.0945]], "relaxed_in": "r²SCAN", "starting_structure": "a guess, made by putting other elements into another crystal's structure, with its cell estimated from like compounds, by learned potentials and a fit to DFT's volumes"}, "values": {"band_gap_eV": 2.69, "gap_type": "indirect", "valence_top_at": "zone-boundary point k = (0.5, 0.5, 0)", "conduction_bottom_at": "Γ", "least_direct_gap_eV": 3.0, "least_direct_gap_at": "Γ", "band_gap_with_spin_orbit_eV": 2.51, "least_direct_gap_with_spin_orbit_eV": 2.78}, "ground_state": {"method": "r²SCAN", "program": "dft", "energy_above_hull_meV_per_atom": 0, "band_gap_eV": 1.76, "band_gap_with_spin_orbit_eV": 1.61, "magnetic_order": "none"}, "run_times": {"this_property": ["HSE06 single point with band energies, 2 runs (12 atoms): 15 s (25 k-points, bands at 1 k-point) and 39 s (49 k-points, bands at 4 k-points) on 16 vCPUs (Intel Xeon).", "HSE06+SOC single point with band energies (12 atoms, 25 k-points, bands at 1 k-point): 2.0 min on 32 vCPUs (Intel Xeon).", "Together these used 78 vCPU-minutes."]}}